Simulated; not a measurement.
{"material": "P6₃/mmc Zr(0001) on Cmc2₁ Bi₂GeO₅(110)", "family": "metals on semiconductors and insulators", "design": {"substrate": "Bi2GeO5", "film": "Zr", "fit": 1}, "method": "Our DFT code. r²SCAN+rVV10 with PAW at 480 eV and a dipole correction, on two stoichiometric slabs that meet at one interface, in vacuum. A metal's slab is about 12 Å thick, and another's about 18 to 22 Å, or less in the densest crystals. The learned potential PET-MAD, with D3, thins the strained film, relaxes each slab's far face, and searches the placings of a few stored endings. It moves a magnetic metal, and some other magnets, only as a whole, and those thin as a usual metal does. For up to three pairs of endings, DFT then relaxes up to 6 Å on each side of the interface, with the rest of the film rigid, and the same atoms of each slab alone. The values are those of the pair with the highest work of separation less the cost of its two cuts, which is the potential's less what the bare slabs gain in DFT. Band edges are the unstrained bulk crystals' in HSE06, plus spin–orbit shifts from r²SCAN in VASP where an element is as heavy as Cu (in a magnet, only with Se, Br, Te or I). They are lined up by the atoms' potentials in each slab's middle, and followed to the interface along any field there. Where a metal's carriers enter r²SCAN's own bands, they are read just behind the relaxed atoms. The crystals were relaxed once beforehand in VASP's r²SCAN+rVV10, and PET-MAD ranked their faces.", "check_against_measurements": {"summary": "The barriers were compared with published measurements on 249 pairs, whatever face was measured and with a pair's two barriers related by its measured gap, and were 0.45 eV off for electrons and 0.53 for holes (root mean square), with the largest misses on wide gaps. Their differences between two substrates under one metal beat predicting none, though for electrons only narrowly without the gaps of over 5 eV, but those between two metals on one substrate didn't: they were 0.44 eV off against 0.38, though 70% of those measured at 0.2 eV or more had the right sign. The works were compared with those of 62 pairs, mostly from liquid drops on ceramics or glass and then raised by 28% (the median by which the solid metals' calculated surface energies exceed their liquids' measured surface tensions), and were 0.76 J/m² too high on average, most of all on nitrides, SiC and diamond, and their differences were worse than predicting none (1.04 against 0.54 J/m²). The dipole is unchecked. Where two metals' barriers were calculated to differ by 0.65 eV or more, the measured difference was typically a third of that, so a ranking of metals is the calculation's, and may not hold in real contacts. The 25 electron barriers that were calculated at 0.6 eV or less, with 1.5 eV or more for holes, were 0.5 eV too low on average. About a fifth of the library was added after this comparison: most of its magnets, ordered alloys and semimetals, every crystal of over 24 atoms, and those with Pr, Nd or a noble gas. Eleven electron barriers with those metals, seven of them Cr's, were then 0.77 eV off, or 0.43 without Cr on BN, which was 2.2 eV too low. Three more were stopped unfinished.", "properties": {"electron barrier": {"bar": "missed, with an error in a change of substrate of 0.63 eV, against a bar of 0.40 and 1.31 for predicting no change", "least_change_taken_as_resolved": "0.65 eV"}, "hole barrier": {"bar": "missed, with an error in a change of substrate of 0.80 eV, against a bar of 0.40 and 1.71 for predicting no change", "least_change_taken_as_resolved": "0.8 eV"}}, "failed": {"a barrier's change between two metals on one substrate": "an error of 0.44 eV, against a bar of 0.40 and 0.38 for predicting no change", "work of separation": "an error in a change of 1.04 J/m², against a bar of 0.45 and 0.54 for predicting no change"}}, "known_limit": "Against measurements of liquid metals on crystals with a gap, this method's works of separation did worse than predicting no change. They are those of ideal, clean faces, and can be many times the measured ones, above all on diamond, SiC and nitrides. Our DFT code often warns that a k-mesh, which is shifted off Γ, lacks the crystal's symmetry. For 107 bulk crystals with that warning, the HSE06 gaps were within 0.1 eV of VASP's. Its effect on the slabs is untested.", "no_result": "In the learned potential PET-MAD the two crystals' atoms mix at once, so the search found no abrupt interface.", "run_times": ["r²SCAN+rVV10 potentials and edges of a bulk crystal in our DFT code (16 atoms): 19 s on 16 vCPUs (AMD EPYC).", "HSE06 band edges of a bulk crystal in our DFT code (16 atoms): 34 s on 16 vCPUs (Intel Xeon)."]}